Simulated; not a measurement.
{"formula": "FrH2", "space_group": "C2/m", "property": "effective masses", "method": {"name": "r²SCAN+rVV10 without spin–orbit coupling or phonons, as the bare bands' conductivity masses, averaged over each edge's carriers at 300 K", "program": "The DFT code and BoltzTraP2 26.3.1", "known_error": "In our tests against HSE06 with spin–orbit coupling, r²SCAN's mean masses were 8% off for the electrons of 12 semiconductors and 13% off for the holes of nine, which were mostly too light."}, "notes": ["A carrier's mass is the harmonic mean over directions.", "The distance to the next band is the least at one k-point, among the states within 0.1 eV of the edge.", "Spin–orbit coupling on its heavy atoms can change the masses markedly.", "Coordinates of k are in the reciprocal axes of the conventional cell.", "The remaining notes are on the crystal's structure and ground state.", "Nearly all the compounds of Fr from which the hull is built are copies of like elements' compounds, so a missing competing phase is likelier than usual.", "The gap in r²SCAN+rVV10 is typically 20 to 30% too narrow, by our tests."], "values": {"electron_mass_mₑ": 0.82, "electron_masses_by_direction_mₑ": {"at 2° from [101]": 0.61, "at 14° from [10−1]": 0.66, "along b": 2.0}, "electron_density_of_states_mass_mₑ": 2.2, "effective_density_of_conduction_states_at_300_K_per_cm3": 8e+19, "conduction_bottom_at": "near k = (0.47, 0.35, −0.46)", "distance_to_the_next_conduction_band_eV": 1.19, "hole_mass_mₑ": 1.2, "hole_masses_by_direction_mₑ": {"along c": 0.7, "along b": 1.2, "normal to the bc plane": 3.9}, "hole_density_of_states_mass_mₑ": 2.3, "effective_density_of_valence_states_at_300_K_per_cm3": 8.5e+19, "valence_top_at": "near k = (0, 0.59, 0.5)", "distance_to_the_next_valence_band_eV": 0.04}, "structure": {"cell": {"a": 8.507, "b": 5.765, "c": 6.403, "beta": 93.86}, "sites": [["Fr", "4i", 0.1695, 0, 0.2556], ["H", "4i", 0.1952, 0, 0.7573], ["H", "4i", 0.4632, 0, 0.9635]], "relaxed_in": "r²SCAN+rVV10", "starting_structure": "a guess, made by putting other elements into another crystal's structure, with its cell estimated from like compounds, by learned potentials and a fit to DFT's volumes"}, "ground_state": {"method": "r²SCAN+rVV10", "program": "dft", "energy_above_hull_meV_per_atom": 19, "magnetic_order": "none"}, "run_times": {"this_property": ["r²SCAN+rVV10 single point with band energies, 2 runs (6 atoms, 60 k-points): 13 s (bands at 1 k-point) and 22 s (bands at 114 k-points) on 4 vCPUs (Intel Xeon).", "r²SCAN+rVV10 single point with band energies, 4 runs (6 atoms, 60 k-points): from 4 s (bands at 278 k-points) to 9 s (bands at 320 k-points) on 16 vCPUs, summing to 23 s.", "BoltzTraP2, band interpolation and Boltzmann transport (6 atoms, 3 bands, 603 irreducible k-points): 7 s on 4 vCPUs (AMD EPYC).", "Together these used 8.9 vCPU-minutes."]}}